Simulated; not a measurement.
{"formula": "ScHfNiSi2", "space_group": "C2/m", "property": "plasma frequency and Fermi velocity", "method": {"name": "r²SCAN", "program": "The DFT code and BoltzTraP2 26.3.1", "known_error": "In our tests on 28 metals, its plasma frequencies missed the measured ones by 13% in the median and were mostly too high, most of all in the magnets Fe and FeSn, at 1.7 and 2.6 times the measured."}, "notes": ["BoltzTraP2 interpolated the bands from 404 irreducible k-points. The sums over the Fermi surface are at 300 K, without spin–orbit coupling. The plasma frequency is Drude's, unscreened. All electrons are taken to have one mean free path λ, which isn't calculated. Correlations that make electrons heavier are left out."], "values": {"plasma_frequency_eV": 3.12, "rms_fermi_velocity_1e5_m_per_s": 3.82, "resistivity_times_mean_free_path_1e-16_ohm_m2": 20.5, "lowest_plasma_frequency_eV": 2.9, "highest_plasma_frequency_eV": 3.46, "resistivity_times_mean_free_path_along_best_axis_1e-16_ohm_m2": 16.4, "resistivity_times_mean_free_path_along_worst_axis_1e-16_ohm_m2": 24.6}, "structure": {"cell": {"a": 9.643, "b": 3.922, "c": 9.372, "beta": 117.87}, "sites": [["Sc", "4i", -0.001, 0, 0.325], ["Hf", "4i", 0.1854, 0, 0.0995], ["Ni", "4i", 0.2786, 0, 0.645], ["Si", "4i", 0.3533, 0, 0.4338], ["Si", "4i", 0.4819, 0, 0.1204]], "relaxed_in": "r²SCAN", "starting_structure": "a guess, made by putting other elements into another crystal's structure, and relaxing or resizing it with learned potentials"}, "ground_state": {"method": "r²SCAN", "program": "dft", "energy_above_hull_meV_per_atom": 0, "magnetic_order": "none"}, "notes_on_the_results": {"notes": ["The plasma frequency is 3.46 eV at 8° from [10−1], 2.97 along b and 2.90 at 10° from [101], with a root mean square of 3.12. On their own k-mesh, these sums have 0.40 states per eV and atom at the Fermi level.", "The resistivity times λ is 16.4 × 10⁻¹⁶ Ω m² along [10−1], 22.4 along b and 24.6 along [101], with a harmonic mean of 20.5."]}, "run_times": {"this_property": ["r²SCAN single point with band energies, 3 runs (10 atoms, 300 k-points): from 11 s (bands at 134 k-points) to 19 s (bands at 404 k-points) on 16 vCPUs (AMD EPYC), summing to 47 s.", "BoltzTraP2, band interpolation and Boltzmann transport, 2 runs (10 atoms, 6 bands): 3 s (134 irreducible k-points) and 3 s (404 irreducible k-points) on 4 vCPUs (Intel Xeon).", "Together these used 13 vCPU-minutes."]}}